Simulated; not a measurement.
{"property": "how strain changes a point defect's energies", "host": "zinc-blende InP", "formula": "InP", "defect": "Be on a site of In paired with Sn on a site of In", "symbol": "Be_In–Sn_In", "method": "Plane-wave PAW DFT, in a supercell of 256 sites with one k-point away from Γ, Gaussian smearing of 0.01 eV and no symmetry, at 0 K and without vibrations, dispersion or spin–orbit coupling. Each charge starts from its own lowest site, structure and spin, which a search of many sites, rebonded shapes and random moves had found in r²SCAN and HSE06, without strain and with an older build. HSE06 relaxed the atoms to 0.005 eV/Å without strain, and to 0.01 at each strain of the series. DD-r²SCAN and r²SCAN each moved the atoms again, without strain. Each method has its own lattice and elastic constants, and its cutoff's middle is 390 eV in HSE06, 450 eV in DD-r²SCAN and 450 eV in r²SCAN. DD-r²SCAN is a dielectric-dependent global hybrid on r²SCAN, whose 10.3% of exact exchange is the inverse of r²SCAN's optical permittivity. Each relaxed cell was searched for lower electronic states. A strained one starts from the unstrained structure and magnetic order, so another form may come lower under strain. Dipoles come from the stress less the perfect supercell's, averaged over the defect's own symmetry.", "known_error": "Against measurements, and as a share of their mean size, HSE06 missed the volumes of 12 dopants in Si, Ge, GaAs and diamond by 20% on average, the pressure shifts of 16 levels in Si, Ge, GaAs and InP by 19%, and the traceless dipoles of 6 defects in Si and diamond by 26%, with every clear sign right. Most of those levels' shifts are largely the band's own. No other host was checked, and so no oxide or nitride.", "definitions": "Strain and stress are positive in tension. The conventional cell's a lies along x and its b in the plane of x and y, and tensors are listed as xx, yy, zz, yz, xz and xy. The elastic dipole is minus the formation energy's slope in the strain, with the atoms' chemical potentials fixed. The relaxation volume is that energy's slope in the pressure, where 1 Å³ is 6.24 meV/GPa. It's the crystal's change of volume at a fixed number of sites. An atom's listed neighbours are only its nearest, and may leave out bonds that are over about a tenth longer. Under biaxial strain the crystal is a film on the named plane with a free face, and under uniaxial stress a bar along the named direction with free sides, both by linear elasticity. Slopes are for the printed orientation under each equivalent plane or direction. The series takes at each sign the one that lowers the energy most, as if the defect could turn.", "notes": [], "host_crystal": {"space_group": "F-43m", "a_b_c_Å": {"HSE06": [5.902, 5.902, 5.902], "DD-r²SCAN": [5.892, 5.892, 5.892], "r²SCAN": [5.907, 5.907, 5.907]}, "volume_per_atom_Å3": {"HSE06": 25.7, "DD-r²SCAN": 25.57, "r²SCAN": 25.76}, "bulk_modulus_GPa": {"HSE06": 69, "DD-r²SCAN": 71, "r²SCAN": 68}, "elastic_constants_in_HSE06_GPa": {"C11": 100, "C12": 54, "C44": 47}, "band_gap_eV": {"HSE06": 1.36, "DD-r²SCAN": 1.53, "r²SCAN": 1.03}, "gap_under_pressure_meV_per_GPa": {"HSE06": 88.5, "DD-r²SCAN": 87.7, "r²SCAN": 85.5}}, "states": [{"charge": 0, "net_spin_μB": 0, "structure_in_HSE06": {"point_group_within_0.04_Å": "m", "in_words": "One Sn has 4 P at 2.54 to 2.56 Å, and lies on a site of In, which in the perfect crystal has 4 neighbours at a mean 2.56 Å. One Be has 4 P at 2.24 to 2.31 Å, and lies on a site of In, which in the perfect crystal has 4 neighbours at a mean 2.56 Å. The host's other largest moves are P by 0.31 Å.", "nearest_atoms_Å": ["Sn 1.44 1.44 -0.03", "Be -1.44 -1.44 0.03", "P -0.14 -2.75 1.30", "P -2.75 -0.14 1.30", "P -2.73 -2.73 -1.31", "P -0.11 -0.11 -1.31", "P 2.96 0.04 1.45", "P 0.04 2.96 1.45", "P 2.94 2.94 -1.46"]}, "Bader_charges_and_volumes_in_HSE06": "Sn +1.07 e and 22.7 Å³; Be +1.58 e and 2.8 Å³; the perfect host's In +0.99 e and 21.4 Å³; the perfect host's P -0.99 e and 30.0 Å³", "elastic_dipole_eV": {"HSE06": [-11.0, -11.0, -10.7, -0.1, -0.1, 0.0], "DD-r²SCAN": [-10.8, -10.8, -10.6, -0.1, -0.1, 0.0], "r²SCAN": [-10.6, -10.6, -10.3, -0.1, -0.1, 0.0]}, "relaxation_volume_Å3": {"HSE06": -25.1, "DD-r²SCAN": -24.2, "r²SCAN": -24.6}, "slopes_of_the_formation_energy": {"meV_per_%_of_biaxial_strain": {"(0 0 1)": {"HSE06": 105, "DD-r²SCAN": 102, "r²SCAN": 99}, "(0 1 0), (1 0 0)": {"HSE06": 99, "DD-r²SCAN": 96, "r²SCAN": 93}}, "meV_per_%_of_strain_under_uniaxial_stress": {"[1 1 0], [1 -1 0]": {"HSE06": 52, "DD-r²SCAN": 50, "r²SCAN": 49}, "[1 0 -1], [0 1 -1]": {"HSE06": 48, "DD-r²SCAN": 47, "r²SCAN": 46}, "[0 1 1], [1 0 1]": {"HSE06": 50, "DD-r²SCAN": 48, "r²SCAN": 47}}}}], "agreement_of_the_methods": "Each of the defect's volumes and slopes has 3 methods. Of the 6 that aren't close to zero, they agree on every sign, and their range is a median 5% of the largest size.", "series_in_HSE06": {"hydrostatic_pressure": {"volume_change_%": [-1.5, 0.0, 1.5], "pressure_GPa": [1.08, 0.0, -1.0], "band_gap_eV": [1.456, 1.364, 1.272], "charge_0": {"change_in_formation_energy_meV": [-168, 0, 158], "mean_distance_from_Sn_to_its_4_nearest_P_Å": [2.532, 2.543, 2.555], "mean_distance_from_Be_to_its_4_nearest_P_Å": [2.247, 2.265, 2.282]}}, "biaxial_strain_on_(0 0 1)_unless_another_is_named": {"strain_%": [-2.0, -1.0, 0.0, 1.0, 2.0], "stress_GPa": [-2.05, -0.99, 0.0, 0.94, 1.82], "volume_change_per_unit_strain": 0.93, "band_gap_eV": [1.398, 1.384, 1.364, 1.24, 1.119], "charge_0": {"plane": ["(0 0 1)", "(0 0 1)", null, "(0 1 0)", "(0 1 0)"], "change_in_formation_energy_meV": [-213, -106, 0, 98, 195], "mean_distance_from_Sn_to_its_4_nearest_P_Å": [2.529, 2.536, 2.543, 2.55, 2.557], "mean_distance_from_Be_to_its_4_nearest_P_Å": [2.242, 2.253, 2.265, 2.275, 2.286]}}, "uniaxial_stress_along_[1 1 0]_unless_another_is_named": {"strain_%": [-1.0, 0.0, 1.0], "stress_GPa": [-0.97, 0.0, 0.94], "volume_change_per_unit_strain": 0.46, "band_gap_eV": [1.339, 1.364, 1.302], "charge_0": {"direction": ["[1 1 0]", null, "[1 0 -1]"], "change_in_formation_energy_meV": [-52, 0, 48], "mean_distance_from_Sn_to_its_4_nearest_P_Å": [2.54, 2.543, 2.547], "mean_distance_from_Be_to_its_4_nearest_P_Å": [2.258, 2.265, 2.27]}}}, "run_times": ["HSE06 relaxation and search for lower states of the perfect supercell, in the DFT code (256 atoms): 72 s on one H200.", "HSE06 relaxation and search for lower states, in the DFT code (256 atoms): 76 s on one H100.", "HSE06 relaxations and searches for lower states under strain of the perfect supercell, in the DFT code, 4 runs (256 atoms): 112 to 225 s each on one H200.", "HSE06 relaxations and searches for lower states under strain of the perfect supercell, in the DFT code (256 atoms): 220 s on one H100.", "HSE06 relaxations and searches for lower states under strain, in the DFT code (256 atoms): 569 s on one H100.", "DD-r²SCAN relaxation and search for lower states of the perfect supercell, in the DFT code (256 atoms): 83 s on one H200.", "DD-r²SCAN relaxation and search for lower states, in the DFT code (256 atoms): 102 s on one H100.", "r²SCAN relaxation and search for lower states of the perfect supercell, in the DFT code (256 atoms): 167 s on 32 vCPUs (AMD EPYC).", "r²SCAN relaxation and search for lower states, in the DFT code (256 atoms): 375 s on 32 vCPUs (AMD EPYC 9755)."]}